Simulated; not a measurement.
{"property": "nucleation of a metal on a surface: a small cluster, flat against heaped", "metal": "Mg", "atoms": 3, "substrate": "bare AlN(10-10)", "series": ["Mg clusters on bare AlN(10-10), by the number of atoms", "Clusters of 3 atoms on bare AlN(10-10), by the metal", "Clusters of 3 Mg atoms, by the substrate"], "slab": "The slab was cut from the bulk crystal, with 4 bilayers and a bare, relaxed back. The lowest 2 are held. Its cell has 96 atoms.", "method": "Plane-wave PAW DFT, with a dipole correction, a 2×2 k-mesh and 0.03 eV of Gaussian smearing, from which the energies are extrapolated to none. r²SCAN+rVV10 (cutoff 510 eV) chose the structures. PBEsol (510 eV) and rev-vdW-DF2 (510 eV) relaxed those again wherever they give a value, with no wider search. All are on r²SCAN+rVV10's lattice. In the DFT code each final energy had a search for lower electronic states with collinear spins, which doesn't try every magnetic order. There is no spin–orbit, zero-point or thermal term, and no vibrations were calculated. The free atom is in each method's lowest state, which needn't be the real atom's.", "search": "The learned potentials PET-MAD-S v1.6.0 and PET-OMat-S v1.0.0 (with D3) and a third one relaxed 370 random, grown and altered starts, and any that split or came within 4.3 Å of its periodic image was dropped. r²SCAN+rVV10 at 450 eV on a 1×1 k-mesh shifted off Γ began to relax 18 of their low structures, and went on with 7, of which 3 had the full settings. A potential also chose some of the relaxations' steps, but every structure here ends on DFT's own forces (at most 0.06 eV/Å, or 0.08 in the other relaxed methods).", "definitions": "A cluster is heaped if an atom sits on top of others, or stands over 1.2 Å above one and clearly further from the slab, so an upright one counts. Any other is called flat, and can be tilted, puckered or even three-dimensional. Either may be a saddle. One under which a bond of the slab has parted counts apart, as reacted. Reactions, alloying and defects weren't searched for. But for their difference, the energies are of the lower of flat and heaped, and a positive binding is a gain.", "known_errors": "This method missed our own marks against measurements. In r²SCAN+rVV10, dimers' binding on metals had a median error of 47% (0.09 eV; always guessing the measured median gives 34%), too strong in 6 of 14, with the right sign in 10 of 11 changes over 0.1 eV. Lone atoms' binding, nearly all on metals, had a median error of 26% (0.53 eV; always guessing the measured median gives 15%), too strong in 21 of 26, with the right sign in 48 of 62 changes over 0.1 eV. Whether the flat cluster of six is the lower gave the observed wetting in 50 of 59 pairs, and wrongly said 'wets' in 9 and 'does not wet' in 0, while guessing that metals alone are wetted gets 50. No nitride, silica or passivated face was among these. A search of twice the effort from another seed, on 25 random pairs of this sort, ended over 0.1 eV lower for 8 of 129 structures and as much higher for 1 (by at most 1.2 eV, or 11% of that one's binding against free atoms). It found 6 forms that the first hadn't, and missed 3. With a denser mesh (and a metal one layer thicker) or a wider sheet, the binding per atom of 12 clusters of four against free atoms moved by at most 0.09 eV (2%). Heaped less flat moved by at most 0.11 eV (10% of its mean size), but for one case whose new search missed the lowest heap, by 2.0 eV.", "doubts": ["Some of these results are doubtful; see the notes after them."], "energies_eV": {"heaped less flat, for the whole cluster (positive if flat is lower)": {"r²SCAN+rVV10": 0.17, "PBEsol": 0.17, "rev-vdW-DF2": 0.19}, "binding per atom, against lone adatoms": {"r²SCAN+rVV10": 0.06, "PBEsol": 0.02, "rev-vdW-DF2": -0.02}, "binding of the last atom, against a lone adatom": {"r²SCAN+rVV10": -0.01, "PBEsol": 0.07}, "energy per atom over the bulk metal": {"r²SCAN+rVV10": 0.22, "PBEsol": 0.26, "rev-vdW-DF2": 0.07}, "binding per atom, against free atoms": {"r²SCAN+rVV10": 1.6, "PBEsol": 1.46, "rev-vdW-DF2": 1.3}}, "agreement_on_the_sign": {"heaped less flat, for the whole cluster (positive if flat is lower)": "all 3 methods agree", "binding per atom, against lone adatoms": "too close to tell, as a value is within 0.04 eV of zero"}, "structures_in_r²SCAN+rVV10": {"surface_cell_ang": [[10.56, 0.0], [-4.69, 8.77]], "flat": {"shape": "planar", "raised_atoms": 0, "distances_between_neighbours_ang": [3.14, 3.14], "each_atom's_nearest_in_the_slab_ang": ["N 2.06", "N 2.07", "N 2.06"], "heights_over_the_clean_slab's_highest_atom_but_H_ang": [1.86, 2.09, 1.86], "largest_move_of_a_slab_atom_but_H_ang": 0.24, "bader_charge_e": 2.14, "atoms'_Hirshfeld_moments_muB": [0.0, 0.0, 0.0], "moment_of_the_cell_muB": 0.0, "highest_filled_and_lowest_empty_level_on_the_mesh_from_the_vacuum_eV": [-4.3, -3.39], "binding_within_the_cluster_lifted_off_and_frozen_eV": 0.27, "binding_of_that_frozen_cluster_to_the_slab_eV": 4.51, "distance_to_its_periodic_image_ang": 6.0, "atoms_from_its_middle_ang": ["Mg 2.52 1.68 -0.08", "Mg 0.28 -0.52 0.15", "Mg -2.79 -1.16 -0.08"], "nearest_slab_atoms_ang": ["N 3.05 0.86 -1.89", "N -2.41 -2.06 -1.89", "N 0.30 -0.56 -1.92", "Al 1.17 -2.20 -1.94", "Al 1.52 3.72 -1.90", "Al -3.94 0.81 -1.90", "Al 1.38 0.69 -2.77", "Al -1.34 -0.77 -2.76", "Al 4.15 2.15 -2.75", "Al -4.10 -2.25 -2.75"]}, "heaped": {"shape": "planar", "raised_atoms": 1, "distances_between_neighbours_ang": [2.93, 3.17], "each_atom's_nearest_in_the_slab_ang": ["N 1.99", "N 2.11", "Al 3.21"], "heights_over_the_clean_slab's_highest_atom_but_H_ang": [1.92, 1.93, 3.22], "largest_move_of_a_slab_atom_but_H_ang": 0.3, "atoms'_Hirshfeld_moments_muB": [0.2, 0.1, -0.1], "moment_of_the_cell_muB": 0.0, "highest_filled_and_lowest_empty_level_on_the_mesh_from_the_vacuum_eV": [-3.67, -3.05], "binding_within_the_cluster_lifted_off_and_frozen_eV": 0.2, "binding_of_that_frozen_cluster_to_the_slab_eV": 4.42, "distance_to_its_periodic_image_ang": 4.4, "atoms_from_its_middle_ang": ["Mg 1.32 -2.47 -0.44", "Mg -1.28 2.40 -0.42", "Mg -0.04 0.08 0.86"], "nearest_slab_atoms_ang": ["N 1.52 -2.83 -2.39", "N -0.83 1.56 -2.31", "Al -2.29 4.30 -2.28", "Al -0.13 -3.05 -3.18", "Al 2.62 -1.58 -3.18", "Al -2.48 1.34 -3.16", "Al 0.27 2.81 -3.16", "Al 0.04 -0.06 -2.34"]}}, "lone_adatom": {"binding_against_the_free_atom_eV": {"r²SCAN+rVV10": 1.53, "PBEsol": 1.44, "rev-vdW-DF2": 1.32}, "in_r²SCAN+rVV10": {"each_atom's_nearest_in_the_slab_ang": ["N 2.06"], "heights_over_the_clean_slab's_highest_atom_but_H_ang": [1.82], "largest_move_of_a_slab_atom_but_H_ang": 0.28, "bader_charge_e": 0.86, "atoms'_Hirshfeld_moments_muB": [0.0], "moment_of_the_cell_muB": 0.0, "highest_filled_and_lowest_empty_level_on_the_mesh_from_the_vacuum_eV": [-4.35, -2.56]}}, "free_atom's_unpaired_electrons": {"r²SCAN+rVV10": 0.0, "PBEsol": 0.0, "rev-vdW-DF2": 0.0, "HSE06+D3(BJ)": 0.0}, "bulk_metal_cohesive_energy_eV": {"r²SCAN+rVV10": 1.82, "PBEsol": 1.72, "rev-vdW-DF2": 1.37}, "clean_slab_in_r²SCAN+rVV10": {"band_edges_from_the_vacuum_on_a_2x2_mesh_through_Gamma_eV": [-5.83, -2.68]}, "other_runs": "Those of the lone adatom, the clean slab and the other references are in this pair's record of two atoms, and each smaller cluster's in its own.", "notes_on_the_results": {"doubts": ["The program questioned the state or energy of the flat cluster of 2 in r²SCAN+rVV10 (unconfirmed_state), the flat cluster of 2 in PBEsol (unconfirmed_state) and the flat cluster of 2 in HSE06+D3(BJ) (changed_filling, unconfirmed_state)."]}, "run_times": ["relaxations with a learned potential, and not DFT, 4 runs (99 atoms): 1 to 14 s each on one shared H100.", "search for a cluster's structures on the learned potential PET-MAD-S v1.6.0 (99 atoms): 697 s on 8 vCPUs (AMD EPYC).", "search for a cluster's structures on the learned potential PET-OMat-S v1.0.0 (99 atoms): 609 s on 8 vCPUs (AMD EPYC).", "r²SCAN+rVV10 points of a first look at a cluster, in the DFT code, 11 runs (99 atoms): 11 to 18 s each on one H100.", "r²SCAN+rVV10 points of a first look at a cluster (first steps chosen on PET-MAD-S v1.6.0, corrected to them), in the DFT code, 4 runs (99 atoms): 19 to 25 s each on one H100.", "r²SCAN+rVV10 points of a first look at a cluster (first steps chosen on PET-OMat-S v1.0.0, corrected to them), in the DFT code, 3 runs (99 atoms): 17 to 22 s each on one H100.", "r²SCAN+rVV10 points that relax a cluster, in the DFT code, 5 runs (99 atoms): 11 to 29 s each on one H100.", "r²SCAN+rVV10 points that relax a cluster (first steps chosen on PET-MAD-S v1.6.0, corrected to them), in the DFT code (99 atoms): 32 s on one H100.", "r²SCAN+rVV10 points that relax a cluster (first steps chosen on PET-OMat-S v1.0.0, corrected to them), in the DFT code (99 atoms): 17 s on one H100.", "r²SCAN+rVV10 points that relax a cluster, with the search for lower states, in the DFT code, 3 runs (99 atoms): 26 to 28 s each on one H100.", "PBEsol points that relax a cluster, with the search for lower states, in the DFT code, 2 runs (99 atoms): 20 to 22 s each on one H100.", "rev-vdW-DF2 points that relax a cluster, with the search for lower states, in the DFT code, 2 runs (99 atoms): 25 to 38 s each on one H100.", "r²SCAN+rVV10 single points of a cluster lifted off its slab, with the search for lower states, in the DFT code, 2 runs (3 atoms): 11 to 15 s each on one H100."]}